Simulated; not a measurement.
{"series": "N₂ molecules in amorphous In–Ga–Zn oxide (In:Ga:Zn = 3:1:2)", "what_changes": "the site", "about": "These values are gathered from the members' own records, and the series may have further members that aren't given here. A pair of members is compared in the methods that have both. The methods disagree on it if two put it in opposite orders, each by more than any stated margin, and it's otherwise too close to tell if one is within that margin. Signs are counted likewise. A percentage is null where the mean size is within the margin. Agreement between methods doesn't show that they're right.", "quantities": [{"quantity": "the barrier of the lowest hop found at charge 0 (N₂ moves to another place), in eV", "methods_and_checks": ["Plane-wave PAW DFT in our DFT code, in periodic amorphous cells of about 72 metal atoms that a learned potential quenched and r²SCAN relaxed. r²SCAN found the structures, and the hybrids are single points there. DD-PBE0 has 1/ε∞ of exact exchange, and HISS is a double range-separated hybrid. Each site is an O that was chosen beside its cell's widest void. \"HSE06, relaxed\" is no single point, but has each structure converged again in HSE06. At each charge DFT relaxed starting structures about the site. Where a first round of those gave a form of the wanted sort, with an even number of electrons, a learned potential proposed more. The lowest form of that sort was taken, which needn't be the lowest in the cell. Where hops were searched, it then settled, step by step, into any lower minimum that it reaches with its charge kept, either over less than 0.2 eV or, if that minimum is no hop away, by a way no higher than its lowest hop. The film wasn't annealed about it. Only whole, neutral N₂ was searched. The first starts lay within about 3.5 Å of the chosen O, and were followed wherever they relaxed to. No dispersion correction was added, which would lower a molecule's energy in the film. Its turning and rattling are treated as harmonic vibrations, which is crude in a wide void. A hop moves the defect by over 1.5 Å, or changes which anions are bonded to each other. It keeps its charge all the way, and in r²SCAN has a barrier back of at least 0.15 eV. Ways on which the charge leaves for a band weren't aimed at, and don't count. A hop may only cross the void that it's in, and leaving that can take several times as much, so the lowest doesn't show how mobile it is. It starts beside its cell's widest void, so the barriers to leaving that are probably higher than those between narrower places. A hop's barrier is r²SCAN's highest saddle over the start, with no zero-point energy or correction for images. Where it has several, those within 0.1 eV of that one were tested too, and some lower ones, as where its prefactor is large. Its rate adds the waiting time over any of them that lengthens the wait by a quarter or more in some method. An untested one may still be the slowest. A rate is along that one way, and counts no time in any minimum but the start. A hop's end may fall further. A single hop may be undone, so these aren't the activation energies of diffusion. A hop is a site's lowest of its sort in r²SCAN, even where the defect would sooner ionise. A site has no value where none of that sort was converged, and may have none where its search suggests a lower one, so those that have one needn't be typical. Nor has it one in a method in which the hop is shallow, with a filled level at its start or a counted saddle over the conduction edge or within 0.3 eV of it. Of a site's hops that end with the same sort of bonds among anions, only the lowest counts, and none does where a lower way was left unjoined. At 14 sites of seven such defects in two compositions, r²SCAN's search was repeated with about twice the starts and paths. Two, of F and Cl in an O's place, found lower starts and hadn't ended. Of the others' 14 lowest barriers, eight stayed within 0.05 eV, and six fell, by 3 to 23%, so a lower hop is often missed. Converged again in cells four times as large, in r²SCAN at the lower cutoff, 13 barriers moved by 0.06 eV (root mean square; 4% of their mean), and one of them by about 20%. Another, which moves 26 atoms, didn't converge there. At the same structures, 94 r²SCAN barriers, none of them O₂'s, differed in VASP by 0.05 eV (root mean square; 4% of their mean), and the oxide ion's by 9%. Against the RPA at the same structures, 131 barriers of F, Cl, N₂ and the oxide ion differed by 8% in r²SCAN, 4% in HSE06, 5% in DD-PBE0 and 14% in HISS (root mean squares, over their mean of 1.3 eV). These defects' prefactors weren't tested, and nor was the harmonic approximation. We know of no measured barrier or rate that is surely this defect's, so these values are unchecked."], "members": [{"member": "cell 1, site 106", "r²SCAN": 0.97, "HSE06": 0.93, "DD-PBE0": 0.93, "HISS": 0.93, "HSE06, relaxed": 0.93}, {"member": "cell 2, site 152", "r²SCAN": 1.39, "HSE06": 1.28, "DD-PBE0": 1.27, "HISS": 1.18, "HSE06, relaxed": 1.31}, {"member": "cell 3, site 96", "r²SCAN": 2.6, "HSE06": 2.72, "DD-PBE0": 2.7, "HISS": 2.57, "HSE06, relaxed": 2.69}, {"member": "cell 4, site 153", "r²SCAN": 0.74, "HSE06": 0.8, "DD-PBE0": 0.81, "HISS": 1.0}, {"member": "cell 5, site 86", "r²SCAN": 0.57, "HSE06": 0.6, "DD-PBE0": 0.6, "HISS": 0.66, "HSE06, relaxed": 0.58}, {"member": "cell 6, site 90", "r²SCAN": 2.51, "HSE06": 2.49, "DD-PBE0": 2.48, "HISS": 2.38, "HSE06, relaxed": 2.5}, {"member": "cell 7, site 144", "r²SCAN": 2.0, "HSE06": 2.01, "DD-PBE0": 2.01, "HISS": 2.12, "HSE06, relaxed": 2.01}], "agreement": {"margin": 0.05, "all methods": {"on_each_member's_sign": {"agree": 7, "disagree": 0}, "on_each_pair's_order": {"agree": 20, "disagree": 1}}, "HSE06 against r²SCAN": {"on_each_member's_sign": {"agree": 7, "disagree": 0}, "on_each_pair's_order": {"agree": 21, "disagree": 0}, "mean_difference": 0.00714, "mean_absolute_difference_as_percent_of_the_mean_size": 3.6, "mean_absolute_difference_in_changes_between_members_as_percent_of_their_mean_size": 8.8}, "DD-PBE0 against r²SCAN": {"on_each_member's_sign": {"agree": 7, "disagree": 0}, "on_each_pair's_order": {"agree": 21, "disagree": 0}, "mean_difference": 0.00286, "mean_absolute_difference_as_percent_of_the_mean_size": 3.7, "mean_absolute_difference_in_changes_between_members_as_percent_of_their_mean_size": 8.8}, "HISS against r²SCAN": {"on_each_member's_sign": {"agree": 7, "disagree": 0}, "on_each_pair's_order": {"agree": 20, "disagree": 1}, "mean_difference": 0.00857, "mean_absolute_difference_as_percent_of_the_mean_size": 8.2, "mean_absolute_difference_in_changes_between_members_as_percent_of_their_mean_size": 19.1}, "HSE06, relaxed against r²SCAN": {"on_each_member's_sign": {"agree": 6, "disagree": 0}, "on_each_pair's_order": {"agree": 15, "disagree": 0}, "mean_difference": -0.00333, "mean_absolute_difference_as_percent_of_the_mean_size": 2.4, "mean_absolute_difference_in_changes_between_members_as_percent_of_their_mean_size": 6.6}}}, {"quantity": "the formation energy at charge 0, in eV"}]}